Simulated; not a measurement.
{"series": "Core-level shifts of the host's atoms around a guest on a site of Al in α-Al₂O₃", "what_changes": "the guest and the charge, and with them at times the shape or the kind of site", "about": "These values are gathered from the members' own records, and the series may have further members that aren't given here. A pair of members is compared in the methods that have both. The methods disagree on it if two put it in opposite orders, each by more than any stated margin, and it's otherwise too close to tell if one is within that margin. Signs are counted likewise. A percentage is null where the mean size is within the margin. Agreement between methods doesn't show that they're right.", "quantities": [{"quantity": "the O 1s shift of any O that is bonded to H, or else of the defect's own O, or else of the one whose bonds it changes most, or if our count of bonds finds none, of the one within 5.5 Å that has the largest initial-state shift, against its own site in the perfect crystal (or, if it's on none, the mean of the sites), in eV", "methods_and_checks": ["Each is a ΔSCF shift in VASP, with a whole core hole, on r²SCAN's structure in a cell of 190 sites, and is positive for a higher binding energy. A small v is a vacancy. This method missed its lab check: r²SCAN's shifts of hosts' atoms were a mean 56% off those measured for the same bonds at surfaces, at interfaces and in films, mostly too large at charged defects and too small at neutral ones, and its shifts of guests were 89% off. That of Si–H in silicon had the wrong sign, and no metal's line was checked."], "members": [{"member": "Ag_Al(-2)", "note": "The O is on or near a site of its own, 2.1 Å from the nearest part of the defect, and has 3 Al at 1.77 to 1.86 Å and 1 Ag at 2.08 Å.", "r²SCAN": -1.59, "HSE06": -1.56, "PBEsol": -1.49}, {"member": "As_Al(+2)", "note": "The O is on or near a site of its own, 1.8 Å from the nearest part of the defect, and has 1 As at 1.80 Å and 3 Al at 1.93 to 2.12 Å.", "r²SCAN": 1.7, "HSE06": 1.73, "PBEsol": 1.62}, {"member": "As_Al(-2)", "note": "The O is on or near a site of its own, 2.0 Å from the nearest part of the defect, and has 3 Al at 1.82 to 1.91 Å and 1 As at 2.00 Å.", "r²SCAN": -1.34, "HSE06": -1.32, "PBEsol": -1.28}, {"member": "As_Al(0)", "note": "The O is on or near a site of its own, 2.1 Å from the nearest part of the defect, and has 3 Al at 1.85 to 1.98 Å and 1 As at 2.14 Å.", "r²SCAN": -0.34, "HSE06": -0.32, "PBEsol": -0.32}, {"member": "Au_Al(+2)", "note": "The O is on or near a site of its own, 2.0 Å from the nearest part of the defect, and has 3 Al at 1.88 to 2.01 Å and 1 Au at 1.98 Å. With the hole the far atoms feel only part of the charge that they do of a hole in the perfect crystal (69% in r²SCAN and 67% in PBEsol). So some charge may have fallen towards that hole, or another final state may lie close by, and this shift is less sure.", "r²SCAN": 1.28, "HSE06": 1.44, "PBEsol": 1.26}, {"member": "Au_Al(-2)", "note": "The O is on or near a site of its own, 2.1 Å from the nearest part of the defect, and has 3 Al at 1.78 to 1.86 Å, 1 Au at 2.09 Å and 1 O at 2.30 Å.", "r²SCAN": -1.46, "HSE06": -1.42, "PBEsol": -1.36}, {"member": "Be_Al(-1)", "note": "The O is on or near a site of its own, 1.6 Å from the nearest part of the defect, and has 1 Be at 1.63 Å and 3 Al at 1.85 to 1.97 Å.", "r²SCAN": -0.34, "HSE06": -0.33, "PBEsol": -0.33}, {"member": "Bi_Al(+2)", "note": "The O is on or near a site of its own, 2.0 Å from the nearest part of the defect, and has 3 Al at 1.87 to 2.05 Å and 1 Bi at 2.01 Å.", "r²SCAN": 1.46, "HSE06": 1.57, "PBEsol": 1.37}, {"member": "Bi_Al(-2)", "note": "The O is on or near a site of its own, 2.2 Å from the nearest part of the defect, and has 3 Al at 1.81 to 1.91 Å, 1 Bi at 2.15 Å and 1 O at 2.28 Å.", "r²SCAN": -1.5, "HSE06": -1.48, "PBEsol": -1.43}, {"member": "Bi_Al(0)", "note": "The O is on or near a site of its own, 2.1 Å from the nearest part of the defect, and has 3 Al at 1.80 to 1.93 Å, 1 Bi at 2.15 Å and 1 O at 2.30 Å.", "r²SCAN": -0.61, "HSE06": -0.58, "PBEsol": -0.56}, {"member": "C_Al(+1)", "note": "The O is on or near a site of its own, 1.3 Å from the nearest part of the defect, and has 1 C at 1.30 Å and 1 Al at 2.01 Å.", "r²SCAN": 2.84, "HSE06": 2.85, "PBEsol": 2.7}, {"member": "C_Al(-1)", "note": "The O is on or near a site of its own, 1.5 Å from the nearest part of the defect, and has 1 C at 1.50 Å and 3 Al at 1.94 to 2.12 Å. Another O's initial-state shift in r²SCAN is the other way, -1.64 eV against this one's +0.91.", "r²SCAN": 0.47, "HSE06": 0.5, "PBEsol": 0.49}, {"member": "Ca_Al(-1)", "note": "The O is on or near a site of its own, 2.1 Å from the nearest part of the defect, and has 3 Al at 1.79 to 1.91 Å and 1 Ca at 2.08 Å.", "r²SCAN": -1.09, "HSE06": -1.06, "PBEsol": -1.03}, {"member": "Cd_Al(-1)", "note": "The O is on or near a site of its own, 2.3 Å from the nearest part of the defect, and has 3 Al at 1.81 to 1.93 Å and 1 Cd at 2.32 Å.", "r²SCAN": -1.06, "HSE06": -1.05, "PBEsol": -1.04}, {"member": "Co_Al(0)", "note": "The O is on or near a site of its own, 1.9 Å from the nearest part of the defect, and has 3 Al at 1.85 to 1.96 Å and 1 Co at 1.92 Å.", "r²SCAN": -0.29, "HSE06": -0.23, "PBEsol": -0.28}, {"member": "Cu_Al(-2)", "note": "The O is on or near a site of its own, 1.9 Å from the nearest part of the defect, and has 3 Al at 1.78 to 1.87 Å and 1 Cu at 1.93 Å.", "r²SCAN": -1.4, "HSE06": -1.39, "PBEsol": -1.31}, {"member": "Ga_Al(0)", "note": "The O is on or near a site of its own, 1.9 Å from the nearest part of the defect, and has 3 Al at 1.85 to 1.97 Å and 1 Ga at 1.90 Å.", "r²SCAN": 0.05, "HSE06": 0.07, "PBEsol": 0.06}, {"member": "Ge_Al(+1)", "note": "The O is on or near a site of its own, 1.8 Å from the nearest part of the defect, and has 1 Ge at 1.85 Å and 3 Al at 1.89 to 2.02 Å.", "r²SCAN": 0.87, "HSE06": 0.89, "PBEsol": 0.84}, {"member": "Ge_Al(-1)", "note": "The O is on or near a site of its own, 2.1 Å from the nearest part of the defect, and has 3 Al at 1.79 to 1.90 Å and 1 Ge at 2.08 Å.", "r²SCAN": -1.34, "HSE06": -1.32, "PBEsol": -1.25}, {"member": "Hf_Al(+1)", "note": "The O is on or near a site of its own, 2.0 Å from the nearest part of the defect, and has 3 Al at 1.85 to 2.02 Å and 1 Hf at 1.97 Å.", "r²SCAN": 0.68, "HSE06": 0.7, "PBEsol": 0.66}, {"member": "Hf_Al(-1)", "note": "The O is on or near a site of its own, 2.2 Å from the nearest part of the defect, and has 3 Al at 1.85 to 1.99 Å and 1 Hf at 2.22 Å.", "r²SCAN": -0.52, "HSE06": -0.5, "PBEsol": -0.5}, {"member": "Hg_Al(-1)", "note": "The O is on or near a site of its own, 2.1 Å from the nearest part of the defect, and has 3 Al at 1.80 to 1.91 Å, 1 Hg at 2.08 Å and 1 O at 2.32 Å.", "r²SCAN": -0.83, "HSE06": -0.77, "PBEsol": -0.77}, {"member": "In_Al(0)", "note": "The O is on or near a site of its own, 2.0 Å from the nearest part of the defect, and has 3 Al at 1.82 to 1.97 Å and 1 In at 2.02 Å.", "r²SCAN": -0.02, "HSE06": 0.01, "PBEsol": -0.01}, {"member": "Ir_Al(0)", "note": "The O is on or near a site of its own, 2.0 Å from the nearest part of the defect, and has 3 Al at 1.84 to 2.02 Å and 1 Ir at 2.04 Å.", "r²SCAN": 0.18, "HSE06": 0.24, "PBEsol": 0.22}, {"member": "La_Al(0)", "note": "The O is on or near a site of its own, 2.5 Å from the nearest part of the defect, and has 3 Al at 1.83 to 1.94 Å and 1 La at 2.48 Å.", "r²SCAN": -0.58, "HSE06": -0.57, "PBEsol": -0.56}, {"member": "Li_Al(-2)", "note": "The O is on or near a site of its own, 1.9 Å from the nearest part of the defect, and has 3 Al at 1.79 to 1.87 Å and 1 Li at 1.92 Å.", "r²SCAN": -1.67, "HSE06": -1.66, "PBEsol": -1.62}, {"member": "Mg_Al(-1)", "note": "The O is on or near a site of its own, 1.9 Å from the nearest part of the defect, and has 3 Al at 1.81 to 1.92 Å and 1 Mg at 1.95 Å.", "r²SCAN": -0.87, "HSE06": -0.87, "PBEsol": -0.85}, {"member": "Mo_Al(+3)", "note": "The O is on or near a site of its own, 1.8 Å from the nearest part of the defect, and has 1 Mo at 1.83 Å and 3 Al at 1.94 to 2.15 Å.", "r²SCAN": 2.18, "HSE06": 2.33, "PBEsol": 2.07}, {"member": "Na_Al(-2)", "note": "The O is on or near a site of its own, 2.0 Å from the nearest part of the defect, and has 3 Al at 1.77 to 1.87 Å and 1 Na at 2.04 Å.", "r²SCAN": -1.75, "HSE06": -1.75, "PBEsol": -1.7}, {"member": "Nb_Al(+2)", "note": "The O is on or near a site of its own, 1.9 Å from the nearest part of the defect, and has 1 Nb at 1.89 Å and 3 Al at 1.90 to 2.08 Å.", "r²SCAN": 1.48, "HSE06": 1.55, "PBEsol": 1.42}, {"member": "Ni_Al(+1)", "note": "The O is on or near a site of its own, 1.9 Å from the nearest part of the defect, and has 1 Ni at 1.88 Å and 3 Al at 1.88 to 2.03 Å.", "r²SCAN": 0.26, "HSE06": 0.38, "PBEsol": 0.24}, {"member": "Os_Al(-1)", "note": "The O is on or near a site of its own, 2.1 Å from the nearest part of the defect, and has 3 Al at 1.79 to 1.93 Å and 1 Os at 2.09 Å.", "r²SCAN": -0.87, "HSE06": -0.83, "PBEsol": -0.79}, {"member": "P_Al(+2)", "note": "The O is on or near a site of its own, 1.7 Å from the nearest part of the defect, and has 1 P at 1.69 Å and 3 Al at 1.96 to 2.24 Å.", "r²SCAN": 1.69, "HSE06": 1.69, "PBEsol": 1.63}, {"member": "P_Al(-2)", "note": "The O is on or near a site of its own, 1.9 Å from the nearest part of the defect, and has 3 Al at 1.83 to 1.92 Å and 1 P at 1.94 Å.", "r²SCAN": -1.23, "HSE06": -1.23, "PBEsol": -1.19}, {"member": "P_Al(-4)", "note": "The O is on or near a site of its own, 1.8 Å from the nearest part of the defect, and has 3 Al at 1.76 to 2.02 Å, 1 P at 1.81 Å and 1 O at 2.22 Å.", "r²SCAN": -2.39, "HSE06": -2.38, "PBEsol": -2.3}, {"member": "P_Al(0)", "note": "The O is on or near a site of its own, 1.7 Å from the nearest part of the defect, and has 1 P at 1.73 Å and 3 Al at 1.88 to 2.18 Å. Another O shifts the other way, by -1.10 eV in r²SCAN.", "r²SCAN": 0.64, "HSE06": 0.66, "PBEsol": 0.57}, {"member": "Pb_Al(+1)", "note": "The O is on or near a site of its own, 2.0 Å from the nearest part of the defect, and has 3 Al at 1.84 to 2.00 Å and 1 Pb at 2.03 Å.", "r²SCAN": 0.69, "HSE06": 0.77, "PBEsol": 0.66}, {"member": "Pb_Al(-1)", "note": "The O is on or near a site of its own, 2.2 Å from the nearest part of the defect, and has 3 Al at 1.78 to 1.89 Å, 1 Pb at 2.19 Å and 1 O at 2.28 Å.", "r²SCAN": -1.4, "HSE06": -1.37, "PBEsol": -1.32}, {"member": "Pd_Al(+1)", "note": "The O is on or near a site of its own, 2.0 Å from the nearest part of the defect, and has 3 Al at 1.86 to 1.98 Å and 1 Pd at 1.98 Å.", "r²SCAN": 0.45, "HSE06": 0.54, "PBEsol": 0.48}, {"member": "Pd_Al(-3)", "note": "The O is on or near a site of its own, 2.1 Å from the nearest part of the defect, and has 3 Al at 1.76 to 1.82 Å and 1 Pd at 2.10 Å.", "r²SCAN": -2.15, "HSE06": -2.11, "PBEsol": -2.02}, {"member": "Pt_Al(+1)", "note": "The O is on or near a site of its own, 2.0 Å from the nearest part of the defect, and has 3 Al at 1.89 to 2.06 Å and 1 Pt at 2.00 Å.", "r²SCAN": 0.94, "HSE06": 1.02, "PBEsol": 0.95}, {"member": "Pt_Al(-3)", "note": "The O is on or near a site of its own, 2.0 Å from the nearest part of the defect, and has 3 Al at 1.78 to 1.88 Å, 1 Pt at 1.96 Å and 1 O at 2.23 Å.", "r²SCAN": -1.68, "HSE06": -1.63, "PBEsol": -1.54}, {"member": "Re_Al(+4)", "note": "The O is on or near a site of its own, 1.8 Å from the nearest part of the defect, and has 1 Re at 1.82 Å and 3 Al at 1.96 to 2.21 Å. With the hole the lowest empty level lies only 0.17 eV in r²SCAN and 0.15 eV in PBEsol above the highest filled one, at this k-point, and the far atoms feel only part of the charge that they do of a hole in the perfect crystal (51% in r²SCAN, 67% in HSE06 and 50% in PBEsol). So some charge may have fallen towards that hole, or another final state may lie close by, and this shift is less sure.", "r²SCAN": 2.76, "HSE06": 3.01, "PBEsol": 2.63}, {"member": "Re_Al(-2)", "note": "The O is on or near a site of its own, 2.2 Å from the nearest part of the defect, and has 3 Al at 1.77 to 1.90 Å and 1 Re at 2.16 Å.", "r²SCAN": -1.62, "HSE06": -1.57, "PBEsol": -1.5}, {"member": "Rh_Al(0)", "note": "The O is on or near a site of its own, 2.0 Å from the nearest part of the defect, and has 3 Al at 1.85 to 2.01 Å and 1 Rh at 2.02 Å.", "r²SCAN": 0.08, "HSE06": 0.14, "PBEsol": 0.11}, {"member": "Ru_Al(-1)", "note": "The O is on or near a site of its own, 2.1 Å from the nearest part of the defect, and has 3 Al at 1.80 to 1.92 Å and 1 Ru at 2.07 Å.", "r²SCAN": -0.96, "HSE06": -0.91, "PBEsol": -0.88}, {"member": "Sb_Al(+2)", "note": "The O is on or near a site of its own, 1.9 Å from the nearest part of the defect, and has 3 Al at 1.89 to 2.06 Å and 1 Sb at 1.93 Å.", "r²SCAN": 1.7, "HSE06": 1.74, "PBEsol": 1.63}, {"member": "Sb_Al(-2)", "note": "The O is on or near a site of its own, 2.1 Å from the nearest part of the defect, and has 3 Al at 1.81 to 1.91 Å, 1 Sb at 2.10 Å and 1 O at 2.30 Å.", "r²SCAN": -1.44, "HSE06": -1.42, "PBEsol": -1.38}, {"member": "Sb_Al(0)", "note": "The O is on or near a site of its own, 2.1 Å from the nearest part of the defect, and has 3 Al at 1.81 to 1.91 Å, 1 Sb at 2.12 Å and 1 O at 2.32 Å.", "r²SCAN": -0.69, "HSE06": -0.67, "PBEsol": -0.62}, {"member": "Sc_Al(0)", "note": "The O is on or near a site of its own, 2.1 Å from the nearest part of the defect, and has 3 Al at 1.84 to 1.98 Å and 1 Sc at 2.13 Å.", "r²SCAN": -0.26, "HSE06": -0.23, "PBEsol": -0.25}, {"member": "Si_Al(+1)", "note": "The O is on or near a site of its own, 1.8 Å from the nearest part of the defect, and has 1 Si at 1.76 Å and 3 Al at 1.90 to 2.10 Å.", "r²SCAN": 0.83, "HSE06": 0.83, "PBEsol": 0.81}, {"member": "Si_Al(-1)", "note": "The O is on or near a site of its own, 1.7 Å from the nearest part of the defect, and has 1 Si at 1.72 Å and 3 Al at 1.94 to 2.06 Å. Another O's initial-state shift in r²SCAN is the other way, -1.53 eV against this one's +0.57.", "r²SCAN": 0.24, "HSE06": 0.25, "PBEsol": 0.19}, {"member": "Sn_Al(+1)", "note": "The O is on or near a site of its own, 2.0 Å from the nearest part of the defect, and has 3 Al at 1.85 to 2.02 Å and 1 Sn at 1.97 Å.", "r²SCAN": 0.85, "HSE06": 0.88, "PBEsol": 0.81}, {"member": "Sn_Al(-1)", "note": "The O is on or near a site of its own, 2.2 Å from the nearest part of the defect, and has 3 Al at 1.79 to 1.89 Å, 1 Sn at 2.16 Å and 1 O at 2.29 Å.", "r²SCAN": -1.44, "HSE06": -1.42, "PBEsol": -1.35}, {"member": "Ta_Al(+2)", "note": "The O is on or near a site of its own, 1.9 Å from the nearest part of the defect, and has 3 Al at 1.89 to 2.08 Å and 1 Ta at 1.91 Å.", "r²SCAN": 1.54, "HSE06": 1.58, "PBEsol": 1.48}, {"member": "Tc_Al(-2)", "note": "The O is on or near a site of its own, 2.1 Å from the nearest part of the defect, and has 3 Al at 1.77 to 1.89 Å and 1 Tc at 2.15 Å.", "r²SCAN": -1.66, "HSE06": -1.62, "PBEsol": -1.55}, {"member": "V_Al(+2)", "note": "The O is on or near a site of its own, 1.8 Å from the nearest part of the defect, and has 1 V at 1.77 Å and 3 Al at 1.93 to 2.13 Å.", "r²SCAN": 1.3, "HSE06": 1.43, "PBEsol": 1.22}, {"member": "Y_Al(0)", "note": "The O is on or near a site of its own, 2.1 Å from the nearest part of the defect, and has 3 Al at 1.81 to 1.95 Å and 1 Y at 2.06 Å.", "r²SCAN": -0.3, "HSE06": -0.28, "PBEsol": -0.28}, {"member": "Zn_Al(-1)", "note": "The O is on or near a site of its own, 2.2 Å from the nearest part of the defect, and has 3 Al at 1.81 to 1.92 Å and 1 Zn at 2.19 Å.", "r²SCAN": -0.98, "HSE06": -0.97, "PBEsol": -0.95}, {"member": "Zr_Al(+1)", "note": "The O is on or near a site of its own, 2.0 Å from the nearest part of the defect, and has 3 Al at 1.85 to 2.01 Å and 1 Zr at 1.98 Å.", "r²SCAN": 0.63, "HSE06": 0.67, "PBEsol": 0.62}], "agreement": {"margin": 0.1, "all methods": {"on_each_member's_sign": {"agree": 57, "disagree": 0, "too_close_to_tell": 3}, "on_each_pair's_order": {"agree": 1669, "disagree": 0, "too_close_to_tell": 101}}, "HSE06 against r²SCAN": {"on_each_member's_sign": {"agree": 57, "disagree": 0, "too_close_to_tell": 3}, "on_each_pair's_order": {"agree": 1672, "disagree": 0, "too_close_to_tell": 98}, "mean_difference": 0.0422, "mean_absolute_difference_as_percent_of_the_mean_size": 3.9, "mean_absolute_difference_in_changes_between_members_as_percent_of_their_mean_size": 2.9}, "PBEsol against r²SCAN": {"on_each_member's_sign": {"agree": 57, "disagree": 0, "too_close_to_tell": 3}, "on_each_pair's_order": {"agree": 1672, "disagree": 0, "too_close_to_tell": 98}, "mean_difference": 0.0168, "mean_absolute_difference_as_percent_of_the_mean_size": 5.2, "mean_absolute_difference_in_changes_between_members_as_percent_of_their_mean_size": 5.2}}}, {"quantity": "the Al 2p shift of the defect's own Al, or else of the one whose bonds it changes most, or if our count of bonds finds none, of the one within 5.5 Å that has the largest initial-state shift, against its own site in the perfect crystal (or, if it's on none, the mean of the sites), in eV", "methods_and_checks": ["Each is a ΔSCF shift in VASP, with a whole core hole, on r²SCAN's structure in a cell of 190 sites, and is positive for a higher binding energy. A small v is a vacancy. This method missed its lab check: r²SCAN's shifts of hosts' atoms were a mean 56% off those measured for the same bonds at surfaces, at interfaces and in films, mostly too large at charged defects and too small at neutral ones, and its shifts of guests were 89% off. That of Si–H in silicon had the wrong sign, and no metal's line was checked. In our tests on a few gas molecules, the frozen core of this PAW file for Al put two Al 2p shifts a mean 0.15 eV (12%) off all-electron ΔSCF's in PySCF."], "members": [{"member": "Ag_Al(-2)", "note": "The Al is on or near a site of its own, 3.0 Å from the nearest part of the defect, and has 6 O at 1.87 to 1.95 Å. It was chosen for its initial-state shift.", "r²SCAN": -1.2, "HSE06": -1.2, "PBEsol": -1.17}, {"member": "As_Al(+2)", "note": "The Al is on or near a site of its own, 2.7 Å from the nearest part of the defect, and has 6 O at 1.81 to 2.06 Å. It was chosen for its initial-state shift.", "r²SCAN": 1.1, "HSE06": 1.11, "PBEsol": 1.07}, {"member": "As_Al(-2)", "note": "The Al is on or near a site of its own, 2.7 Å from the nearest part of the defect, and has 6 O at 1.85 to 2.23 Å.", "r²SCAN": -0.72, "HSE06": -0.63, "PBEsol": -0.76}, {"member": "Au_Al(+2)", "note": "The Al is on or near a site of its own, 2.8 Å from the nearest part of the defect, and has 6 O at 1.80 to 2.10 Å.", "r²SCAN": 1.22, "HSE06": 1.29, "PBEsol": 1.17}, {"member": "Au_Al(-2)", "note": "The Al is on or near a site of its own, 3.2 Å from the nearest part of the defect, and has 6 O at 1.87 to 1.96 Å. It was chosen for its initial-state shift.", "r²SCAN": -1.24, "HSE06": -1.23, "PBEsol": -1.2}, {"member": "Be_Al(-1)", "note": "The Al is on or near a site of its own, 3.1 Å from the nearest part of the defect, and has 6 O at 1.87 to 1.95 Å. It was chosen for its initial-state shift.", "r²SCAN": -0.96, "HSE06": -0.97, "PBEsol": -0.92}, {"member": "Bi_Al(+2)", "note": "The Al is on or near a site of its own, 2.9 Å from the nearest part of the defect, and has 6 O at 1.81 to 2.08 Å. It was chosen for its initial-state shift.", "r²SCAN": 1.1, "HSE06": 1.13, "PBEsol": 1.06}, {"member": "Bi_Al(-2)", "note": "The Al is on or near a site of its own, 2.8 Å from the nearest part of the defect, and has 6 O at 1.89 to 2.18 Å. With the hole the far atoms feel only part of the charge that they do of a hole in the perfect crystal (66% in r²SCAN, 65% in HSE06 and 63% in PBEsol). So some charge may have fallen towards that hole, or another final state may lie close by, and this shift is less sure.", "r²SCAN": -1.07, "HSE06": -0.95, "PBEsol": -1.05}, {"member": "C_Al(+1)", "note": "The Al is on or near a site of its own, 3.1 Å from the nearest part of the defect, and has 6 O at 1.79 to 2.26 Å. Another Al's initial-state shift in r²SCAN is the other way, -0.50 eV against this one's +0.65.", "r²SCAN": 0.66, "HSE06": 0.67, "PBEsol": 0.65}, {"member": "C_Al(-1)", "note": "The Al is on or near a site of its own, 2.1 Å from the nearest part of the defect, and has 6 O at 1.87 to 2.18 Å and 1 C at 2.10 Å.", "r²SCAN": -0.41, "HSE06": -0.38, "PBEsol": -0.45}, {"member": "Ca_Al(-1)", "note": "The Al is on or near a site of its own, 2.9 Å from the nearest part of the defect, and has 6 O at 1.90 to 1.93 Å. It was chosen for its initial-state shift.", "r²SCAN": -0.61, "HSE06": -0.6, "PBEsol": -0.59}, {"member": "Cd_Al(-1)", "note": "The Al is on or near a site of its own, 2.9 Å from the nearest part of the defect, and has 6 O at 1.90 to 1.93 Å. It was chosen for its initial-state shift.", "r²SCAN": -0.62, "HSE06": -0.62, "PBEsol": -0.61}, {"member": "Cu_Al(-2)", "note": "The Al is on or near a site of its own, 3.0 Å from the nearest part of the defect, and has 6 O at 1.86 to 1.96 Å. It was chosen for its initial-state shift.", "r²SCAN": -1.28, "HSE06": -1.28, "PBEsol": -1.24}, {"member": "Ga_Al(0)", "note": "The Al is on or near a site of its own, 3.5 Å from the nearest part of the defect, and has 6 O at 1.85 to 1.97 Å. It was chosen for its initial-state shift.", "r²SCAN": -0.04, "HSE06": -0.04, "PBEsol": -0.04}, {"member": "Ge_Al(+1)", "note": "The Al is on or near a site of its own, 2.7 Å from the nearest part of the defect, and has 6 O at 1.83 to 2.01 Å. It was chosen for its initial-state shift.", "r²SCAN": 0.55, "HSE06": 0.55, "PBEsol": 0.53}, {"member": "Ge_Al(-1)", "note": "The Al is on or near a site of its own, 2.8 Å from the nearest part of the defect, and has 6 O at 1.90 to 1.93 Å. It was chosen for its initial-state shift.", "r²SCAN": -0.59, "HSE06": -0.59, "PBEsol": -0.58}, {"member": "Hf_Al(+1)", "note": "The Al is on or near a site of its own, 2.8 Å from the nearest part of the defect, and has 6 O at 1.83 to 2.02 Å. It was chosen for its initial-state shift.", "r²SCAN": 0.53, "HSE06": 0.54, "PBEsol": 0.52}, {"member": "Hf_Al(-1)", "note": "The Al is on or near a site of its own, 2.7 Å from the nearest part of the defect, and has 3 O at 1.81 Å.", "r²SCAN": -2.01, "HSE06": -1.93, "PBEsol": -1.84}, {"member": "Hg_Al(-1)", "note": "The Al is on or near a site of its own, 3.0 Å from the nearest part of the defect, and has 6 O at 1.91 to 1.92 Å. It was chosen for its initial-state shift.", "r²SCAN": -0.72, "HSE06": -0.71, "PBEsol": -0.7}, {"member": "In_Al(0)", "note": "The Al is on or near a site of its own, 3.7 Å from the nearest part of the defect, and has 6 O at 1.86 to 1.96 Å. It was chosen for its initial-state shift.", "r²SCAN": 0.06, "HSE06": 0.06, "PBEsol": 0.05}, {"member": "Ir_Al(0)", "note": "The Al is on or near a site of its own, 2.6 Å from the nearest part of the defect, and has 6 O at 1.84 to 2.02 Å. It was chosen for its initial-state shift.", "r²SCAN": 0.26, "HSE06": 0.28, "PBEsol": 0.23}, {"member": "La_Al(0)", "note": "The Al is on or near a site of its own, 3.1 Å from the nearest part of the defect, and has 6 O at 1.89 to 1.94 Å. It was chosen for its initial-state shift. Another Al's initial-state shift in r²SCAN is the other way, +0.19 eV against this one's -0.23.", "r²SCAN": -0.25, "HSE06": -0.25, "PBEsol": -0.24}, {"member": "Li_Al(-2)", "note": "The Al is on or near a site of its own, 2.7 Å from the nearest part of the defect, and has 6 O at 1.88 to 1.94 Å. It was chosen for its initial-state shift.", "r²SCAN": -1.22, "HSE06": -1.22, "PBEsol": -1.18}, {"member": "Mg_Al(-1)", "note": "The Al is on or near a site of its own, 2.7 Å from the nearest part of the defect, and has 6 O at 1.89 to 1.93 Å. It was chosen for its initial-state shift.", "r²SCAN": -0.57, "HSE06": -0.57, "PBEsol": -0.55}, {"member": "Mo_Al(+3)", "note": "The Al is on or near a site of its own, 2.8 Å from the nearest part of the defect, and has 6 O at 1.79 to 2.10 Å.", "r²SCAN": 1.48, "HSE06": 1.52, "PBEsol": 1.44}, {"member": "Na_Al(-2)", "note": "The Al is on or near a site of its own, 2.7 Å from the nearest part of the defect, and has 6 O at 1.89 to 1.93 Å. It was chosen for its initial-state shift.", "r²SCAN": -1.14, "HSE06": -1.14, "PBEsol": -1.11}, {"member": "Nb_Al(+2)", "note": "The Al is on or near a site of its own, 2.8 Å from the nearest part of the defect, and has 6 O at 1.81 to 2.06 Å. It was chosen for its initial-state shift.", "r²SCAN": 1.02, "HSE06": 1.04, "PBEsol": 0.99}, {"member": "Os_Al(-1)", "note": "The Al is on or near a site of its own, 3.3 Å from the nearest part of the defect, and has 6 O at 1.79 to 2.01 Å. It was chosen for its initial-state shift.", "r²SCAN": -0.55, "HSE06": -0.54, "PBEsol": -0.54}, {"member": "P_Al(+2)", "note": "The Al is on or near a site of its own, 3.6 Å from the nearest part of the defect, and has 6 O at 1.81 to 2.24 Å.", "r²SCAN": 0.83, "HSE06": 0.84, "PBEsol": 0.82}, {"member": "P_Al(-2)", "note": "The Al is on or near a site of its own, 2.5 Å from the nearest part of the defect, and has 6 O at 1.82 to 2.35 Å.", "r²SCAN": -0.79, "HSE06": -0.69, "PBEsol": -0.81}, {"member": "P_Al(-4)", "note": "The Al is on or near a site of its own, 2.2 Å from the nearest part of the defect, and has 3 O at 1.79 to 1.80 Å and 1 P at 2.23 Å.", "r²SCAN": -2.43, "HSE06": -2.35, "PBEsol": -2.32}, {"member": "Pb_Al(+1)", "note": "The Al is on or near a site of its own, 2.9 Å from the nearest part of the defect, and has 6 O at 1.84 to 2.02 Å. It was chosen for its initial-state shift.", "r²SCAN": 0.52, "HSE06": 0.53, "PBEsol": 0.5}, {"member": "Pb_Al(-1)", "note": "The Al is on or near a site of its own, 3.0 Å from the nearest part of the defect, and has 6 O at 1.90 to 1.92 Å. It was chosen for its initial-state shift.", "r²SCAN": -0.63, "HSE06": -0.63, "PBEsol": -0.61}, {"member": "Pd_Al(+1)", "note": "The Al is on or near a site of its own, 2.7 Å from the nearest part of the defect, and has 6 O at 1.82 to 2.04 Å. It was chosen for its initial-state shift.", "r²SCAN": 0.68, "HSE06": 0.72, "PBEsol": 0.65}, {"member": "Pd_Al(-3)", "note": "The Al is on or near a site of its own, 3.3 Å from the nearest part of the defect, and has 6 O at 1.85 to 1.97 Å. It was chosen for its initial-state shift.", "r²SCAN": -1.62, "HSE06": -1.62, "PBEsol": -1.57}, {"member": "Pt_Al(+1)", "note": "The Al is on or near a site of its own, 2.7 Å from the nearest part of the defect, and has 6 O at 1.82 to 2.06 Å. It was chosen for its initial-state shift.", "r²SCAN": 0.77, "HSE06": 0.8, "PBEsol": 0.74}, {"member": "Pt_Al(-3)", "note": "The Al is on or near a site of its own, 3.0 Å from the nearest part of the defect, and has 6 O at 1.77 to 2.24 Å.", "r²SCAN": -1.43, "HSE06": -1.42, "PBEsol": -1.39}, {"member": "Re_Al(+4)", "note": "The Al is on or near a site of its own, 2.9 Å from the nearest part of the defect, and has 6 O at 1.76 to 2.20 Å. With the hole the far atoms feel only part of the charge that they do of a hole in the perfect crystal (73% in PBEsol). So some charge may have fallen towards that hole, or another final state may lie close by, and this shift is less sure.", "r²SCAN": 2.05, "HSE06": 2.11, "PBEsol": 1.99}, {"member": "Re_Al(-2)", "note": "The Al is on or near a site of its own, 2.5 Å from the nearest part of the defect, and has 6 O at 1.90 to 1.97 Å. It was chosen for its initial-state shift.", "r²SCAN": -1.24, "HSE06": -1.18, "PBEsol": -1.22}, {"member": "Rh_Al(0)", "note": "The Al is on or near a site of its own, 2.6 Å from the nearest part of the defect, and has 6 O at 1.85 to 2.01 Å. It was chosen for its initial-state shift.", "r²SCAN": 0.18, "HSE06": 0.21, "PBEsol": 0.16}, {"member": "Ru_Al(-1)", "note": "The Al is on or near a site of its own, 3.3 Å from the nearest part of the defect, and has 6 O at 1.80 to 2.00 Å. It was chosen for its initial-state shift.", "r²SCAN": -0.55, "HSE06": -0.54, "PBEsol": -0.54}, {"member": "Sb_Al(+2)", "note": "The Al is on or near a site of its own, 2.8 Å from the nearest part of the defect, and has 6 O at 1.80 to 2.10 Å.", "r²SCAN": 1.2, "HSE06": 1.22, "PBEsol": 1.16}, {"member": "Sb_Al(-2)", "note": "The Al is on or near a site of its own, 2.7 Å from the nearest part of the defect, and has 6 O at 1.88 to 2.21 Å. With the hole the far atoms feel only part of the charge that they do of a hole in the perfect crystal (71% in r²SCAN, 70% in HSE06 and 68% in PBEsol). So some charge may have fallen towards that hole, or another final state may lie close by, and this shift is less sure.", "r²SCAN": -0.96, "HSE06": -0.86, "PBEsol": -0.97}, {"member": "Sc_Al(0)", "note": "The Al is on or near a site of its own, 3.7 Å from the nearest part of the defect, and has 6 O at 1.86 to 1.97 Å. It was chosen for its initial-state shift.", "r²SCAN": 0.04, "HSE06": 0.04, "PBEsol": 0.03}, {"member": "Si_Al(+1)", "note": "The Al is on or near a site of its own, 2.6 Å from the nearest part of the defect, and has 6 O at 1.83 to 2.00 Å. It was chosen for its initial-state shift.", "r²SCAN": 0.52, "HSE06": 0.52, "PBEsol": 0.5}, {"member": "Si_Al(-1)", "note": "The Al is on or near a site of its own, 2.3 Å from the nearest part of the defect, and has 6 O at 1.99 to 2.05 Å and 1 Si at 2.35 Å.", "r²SCAN": -0.76, "HSE06": -0.7, "PBEsol": -0.71}, {"member": "Sn_Al(+1)", "note": "The Al is on or near a site of its own, 2.8 Å from the nearest part of the defect, and has 6 O at 1.83 to 2.04 Å. It was chosen for its initial-state shift.", "r²SCAN": 0.61, "HSE06": 0.62, "PBEsol": 0.59}, {"member": "Sn_Al(-1)", "note": "The Al is on or near a site of its own, 3.0 Å from the nearest part of the defect, and has 6 O at 1.90 to 1.93 Å. It was chosen for its initial-state shift.", "r²SCAN": -0.57, "HSE06": -0.57, "PBEsol": -0.57}, {"member": "Ta_Al(+2)", "note": "The Al is on or near a site of its own, 2.8 Å from the nearest part of the defect, and has 6 O at 1.81 to 2.07 Å. It was chosen for its initial-state shift.", "r²SCAN": 1.09, "HSE06": 1.11, "PBEsol": 1.06}, {"member": "Tc_Al(-2)", "note": "The Al is on or near a site of its own, 2.5 Å from the nearest part of the defect, and has 6 O at 1.91 to 1.96 Å. It was chosen for its initial-state shift.", "r²SCAN": -1.16, "HSE06": -1.1, "PBEsol": -1.14}, {"member": "V_Al(+2)", "note": "The Al is on or near a site of its own, 2.9 Å from the nearest part of the defect, and has 6 O at 1.81 to 2.09 Å. It was chosen for its initial-state shift.", "r²SCAN": 0.87, "HSE06": 0.9, "PBEsol": 0.84}, {"member": "Zn_Al(-1)", "note": "The Al is on or near a site of its own, 2.7 Å from the nearest part of the defect, and has 6 O at 1.90 to 1.92 Å. It was chosen for its initial-state shift.", "r²SCAN": -0.64, "HSE06": -0.64, "PBEsol": -0.62}, {"member": "Zr_Al(+1)", "note": "The Al is on or near a site of its own, 2.9 Å from the nearest part of the defect, and has 6 O at 1.81 to 2.01 Å. It was chosen for its initial-state shift.", "r²SCAN": 0.48, "HSE06": 0.49, "PBEsol": 0.47}], "agreement": {"margin": 0.1, "all methods": {"on_each_member's_sign": {"agree": 50, "disagree": 0, "too_close_to_tell": 3}, "on_each_pair's_order": {"agree": 1250, "disagree": 0, "too_close_to_tell": 128}}, "HSE06 against r²SCAN": {"on_each_member's_sign": {"agree": 50, "disagree": 0, "too_close_to_tell": 3}, "on_each_pair's_order": {"agree": 1257, "disagree": 0, "too_close_to_tell": 121}, "mean_difference": 0.0247, "mean_absolute_difference_as_percent_of_the_mean_size": 2.9, "mean_absolute_difference_in_changes_between_members_as_percent_of_their_mean_size": 2.9}, "PBEsol against r²SCAN": {"on_each_member's_sign": {"agree": 50, "disagree": 0, "too_close_to_tell": 3}, "on_each_pair's_order": {"agree": 1263, "disagree": 0, "too_close_to_tell": 115}, "mean_difference": 0.00264, "mean_absolute_difference_as_percent_of_the_mean_size": 3.4, "mean_absolute_difference_in_changes_between_members_as_percent_of_their_mean_size": 3.7}}}]}